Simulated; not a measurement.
{"film": "amorphous In–Ga–Zn oxide (In:Ga:Zn = 2:1:3)", "defect": "one F in place of an O", "series": "F atoms in place of O in amorphous In–Ga–Zn oxide (In:Ga:Zn = 2:1:3), from site to site", "method": "Plane-wave PAW DFT in our DFT code, at the one k-point (¼, ¼, ¼) and at the film's own fixed lattice. r²SCAN found the structures, with the middle of a smooth cutoff at 330 eV in the searches and then at 540 eV. HSE06, DD-PBE0 and HISS are single points at those structures, at 510 eV. DD-PBE0 has 1/ε∞ = 0.26 of exact exchange, by the film's calculated ε∞, and HISS is a double range-separated hybrid. An even number of electrons was relaxed without spin, and then tested for a lower magnetic state in r²SCAN, but not in the hybrids. \"HSE06, relaxed\" is no single point, but has each structure converged again in HSE06. At each charge DFT relaxed starting structures about the site. Where a first round of those gave a form of the wanted sort, with an even number of electrons, a learned potential proposed more. The lowest form of that sort was taken, which needn't be the lowest in the cell. Where hops were searched, it then settled, step by step, into any lower minimum that it reaches with its charge kept, either over less than 0.2 eV or, if that minimum is no hop away, by a way no higher than its lowest hop. The film wasn't annealed about it. At +1 it's the ion F⁻ at the chosen O's site, or within 2.5 Å of it. At −1, r²SCAN searched for a form that traps two further electrons on metals, of which one lies within 4.2 Å of that site or of the ion. Where there is none, or the level (+1/−1) lies over the conduction edge, it's a shallow donor as far as this search shows, and any such trap is at most metastable. Its starts had the ion at or beside its site, so that form and level are for an ion that has had no time to diffuse away. Parting into a neutral vacancy and a distant ion is often lower, and is estimated apart, where both were calculated. That adds the vacancy's formation energy to that of the added ion that is its cell's lowest in r²SCAN, with no interaction or barrier. Charge 0 wasn't searched, since all three traps of one electron that we tested gave it to the band in a larger cell. A hop moves the defect by over 1.5 Å, or changes which anions are bonded to each other. It keeps its charge all the way, and in r²SCAN has a barrier back of at least 0.15 eV. Ways on which the charge leaves for a band weren't aimed at, and don't count. A move of under 2.5 Å counts only if the ion both loses a metal and gains one. Changing places with an O was hardly searched. A hop may only cross the void that it's in, and leaving that can take several times as much, so the lowest doesn't show how mobile it is. Its hops were aimed at places between the film's atoms. Most leave its own site vacant, though an O may move in. Those by way of a second vacancy, which may be far lower, weren't searched. A hop's barrier is r²SCAN's highest saddle over the start, with no zero-point energy or correction for images. Where it has several, those within 0.1 eV of that one were tested too, and some lower ones, as where its prefactor is large. Its rate adds the waiting time over any of them that lengthens the wait by a quarter or more in some method. An untested one may still be the slowest. A rate is along that one way, and counts no time in any minimum but the start. A hop's end may fall further. A single hop may be undone, so these aren't the activation energies of diffusion. Climbing-image nudged elastic bands (NEBs) ran towards the likeliest neighbouring minima. A saddle was sought at each hump, and any that converged was relaxed down both sides, until saddles, or NEBs with no hump, joined the two ends, or a few rounds had run. The lowest hops found are given, with each sort of end in turn. Rates are from harmonic transition-state theory with quantum modes and no thermal expansion, times Skodje and Truhlar's tunnelling factor for a parabolic barrier. A prefactor is one saddle's rate divided by exp(−barrier/kT), so it includes the zero-point energy, which the barrier leaves out. Every method's rate has r²SCAN's prefactor, in which any other mode within 15 cm⁻¹ of zero counts as 15. The modes are the whole cell's, at the lower cutoff. Structures and charges are r²SCAN's. A way that was still unjoined after a few rounds of NEBs was dropped, unless those put it under every joined hop, in which case more were run. In, Ga and Zn count as bonded to O, F or N within 2.65, 2.35 and 2.5 Å, and to Cl within 0.35 more. Two anions are bonded within 2.1 Å, or 2.3 with Cl. A metal's count of O leaves out an added O₂. Its bond to O is broken or made if it passes that length by 0.15 Å on both sides.", "film's_making": "The film is modelled by 7 cubic, periodic and stoichiometric cells of 162 atoms, with no surface and no hydrogen of their own. A learned potential cooled each from a melt, at 10 K/ps from 1,900 to 700 K, at no pressure. 3 more of this film's cells were dropped for beginning to crystallise. r²SCAN relaxed the cells to zero pressure, though a cube keeps a shear stress of about 1 GPa, and aged them: it put a vacancy (neutral, and +2) or a proton at each O, or a hydride beside each metal atom, relaxed, undid that and relaxed again, and kept any form that was over 0.04 eV lower with no O–O or metal–metal bond. A wider search can still find lower ones. A sputtered or ALD film isn't made so, and its structure may differ.", "known_errors": "At 14 sites of seven such defects in two compositions, r²SCAN's search was repeated with about twice the starts and paths. Two, of F and Cl in an O's place, found lower starts and hadn't ended. Of the others' 14 lowest barriers, eight stayed within 0.05 eV, and six fell, by 3 to 23%, so a lower hop is often missed. Converged again in cells four times as large, in r²SCAN at the lower cutoff, 13 barriers moved by 0.06 eV (root mean square; 4% of their mean), and one of them by about 20%. Another, which moves 26 atoms, didn't converge there. At the same structures, 94 r²SCAN barriers, none of them O₂'s, differed in VASP by 0.05 eV (root mean square; 4% of their mean), and the oxide ion's by 9%. Against the RPA at the same structures, 131 barriers of F, Cl, N₂ and the oxide ion differed by 8% in r²SCAN, 4% in HSE06, 5% in DD-PBE0 and 14% in HISS (root mean squares, over their mean of 1.3 eV). These defects' prefactors weren't tested, and nor was the harmonic approximation.", "lab_check": "We know of no measured barrier or rate that is surely this defect's, so these values are unchecked.", "cell": {"atoms": "In24 Ga12 Zn36 O90", "side_Å": 12.76, "film's_density_g/cm³": 6.06}, "site": "cell 7, site 80 (GaZn2), an O that was chosen at random, apart from its cell's others", "charges": [{"charge": "+1", "start": {"it_is": "a fluoride ion", "its_anions": [{"atom": "F", "its_metals_(and_how_many_O_each_has)": "Ga at 1.84 Å (3 O), Zn at 2.04 Å (3 O), Zn at 2.48 Å (4 O)", "Bader_charge_e": -0.79}]}, "search": "18 relaxations at neighbouring places, 14 NEBs and 10 saddles, some of which may be the same", "hops": [{"hop": "F moves to another place", "its_move_Å": 4.51, "its_metals": {"kept": "Zn", "lost": "GaZn", "gained": "Zn2"}, "from_its_site_at_the_start_and_the_end_Å": [0.4, 4.1], "an_O_ends_within_1_Å_of_where_it_was": false, "saddles_on_the_way": 1, "film's_change": {"furthest_move": "F by 4.51 Å", "move_over_0.5_Å": "1 F, 1 Ga and 1 Zn", "bonds_broken": "1 In–O and 1 Zn–O", "bonds_made": "1 In–O, 1 Ga–O and 1 Zn–O"}, "saddle": {"its_unstable_mode_moves_most": "F", "its_anions": [{"atom": "F", "its_metals_(and_how_many_O_each_has)": "Zn at 2.03 Å (4 O), In at 2.18 Å (4 O), In at 2.29 Å (4 O)", "Bader_charge_e": -0.8}], "atoms_within_3.5_Å_of_the_moving_F_xyz": "F 0.00 0.00 0.00; Zn -0.24 1.92 0.60; In 0.20 -2.15 0.26; In -0.64 -0.06 -2.19; O -1.30 -1.74 -1.10; O 0.76 0.75 2.22; O -0.37 1.95 -1.49; Zn 2.34 -0.01 1.31; O 2.24 -1.59 0.04; O 1.29 -0.29 -2.86; Zn 0.00 -0.76 3.14; Ga -3.00 -1.48 -0.39; O 0.44 -2.57 2.24", "imaginary_wavenumber_cm⁻¹": 66}, "end": {"it_is": "a fluoride ion", "its_anions": [{"atom": "F", "its_metals_(and_how_many_O_each_has)": "Zn at 2.05 Å (5 O), Zn at 2.08 Å (4 O), Zn at 2.19 Å (4 O)", "Bader_charge_e": -0.81}]}, "end_over_the_start_eV": {"r²SCAN": 1.68, "HSE06": 1.67, "DD-PBE0": 1.65, "HISS": 1.55, "HSE06, relaxed": 1.66}, "barrier_eV": {"r²SCAN": 2.45, "HSE06": 2.43, "DD-PBE0": 2.41, "HISS": 2.25, "HSE06, relaxed": 2.43}, "barrier's_range_across_methods": {"eV": 0.2, "percent_of_their_mean": 8}, "zero-point_change_eV": 0.08, "rates": {"100 °C": {"prefactor_THz": 0.29, "log10_of_the_rate_per_second": {"r²SCAN": -21.7, "HSE06": -21.4, "DD-PBE0": -21.1, "HISS": -18.9, "HSE06, relaxed": -21.4}, "range_in_decades": 2.7}, "250 °C": {"prefactor_THz": 0.43, "log10_of_the_rate_per_second": {"r²SCAN": -12.0, "HSE06": -11.8, "DD-PBE0": -11.6, "HISS": -10.1, "HSE06, relaxed": -11.8}, "range_in_decades": 1.9}, "400 °C": {"prefactor_THz": 0.51, "log10_of_the_rate_per_second": {"r²SCAN": -6.7, "HSE06": -6.5, "DD-PBE0": -6.4, "HISS": -5.1, "HSE06, relaxed": -6.5}, "range_in_decades": 1.5}}}], "barriers_of_the_other_hops_that_were_found,_in_r²SCAN_at_the_lower_cutoff_eV": [3.06, 3.15, 3.4]}], "note_on_the_runs": "A run of rough relaxations has up to four, with the time of all and the steps of the longest.", "run_times": ["rough r²SCAN relaxations of a search, in our DFT code, 5 runs (162 atoms): 448 to 1,260 s each on 4 vCPUs (AMD EPYC, Intel Xeon).", "rough r²SCAN bands, with their saddles and descents, in our DFT code, 14 runs (162 atoms): 358 to 4,705 s each on 4 vCPUs (AMD EPYC, AMD EPYC 9755, Intel Xeon).", "r²SCAN saddle search and single point, in our DFT code (162 atoms): 313 s on 8 vCPUs (AMD EPYC 9755).", "single points in HSE06, DD-PBE0, HISS, with the search for lower states, in our DFT code, 2 runs (162 atoms): 38 to 44 s each on one H100.", "HSE06 saddle search and single point, in our DFT code (162 atoms): 32 s on one H100.", "r²SCAN relaxation and single point, in our DFT code (162 atoms): 197 s on 8 vCPUs (AMD EPYC 9755).", "HSE06 relaxation and single point, in our DFT code (162 atoms): 24 s on one H100.", "the whole cell's rough r²SCAN force constants, by finite differences, in our DFT code, 2 runs (162 atoms): 197 to 204 s each on one H100."]}